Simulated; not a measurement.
{"material": "R-3 NiTiO₃(0001) on R-3m Sb₂Te₃(0001)", "family": "junctions of semiconductors and insulators", "design": {"substrate": "Sb2Te3", "film": "NiTiO3", "fit": 1}, "method": "One abrupt interface between two stoichiometric slabs in vacuum, at 0 K, with the film strained to the substrate. Indices are on the axes of each space group's standard setting. Each crystal was relaxed beforehand in r²SCAN+rVV10 in VASP. The learned potential PET-MAD ranked its faces and endings, and with D3 chose the arrangement, and but for magnetic metals and some other magnets set the film's thinning and inner displacements and each slab's far face, which DFT holds as they are. r²SCAN+rVV10 in our DFT code (PAW, 480 eV, dipole correction) relaxed up to 6 Å on each side of the interface, and the same atoms of each slab alone, for up to three pairs of endings. The values are those of the pair with the highest work of separation less the cost of its two cuts, which is the potential's less what the bare slabs gain in DFT. Band edges are those of the unstrained bulk crystals in HSE06, plus any spin–orbit shift, lined up by the atoms' potentials in each slab's middle, and followed to the interface along any field there. The spin–orbit shifts of Sb₂Te₃ are HSE06's own, on that build. They're how far the whole zone's edges move, against the mean potential, when the coupling is turned on.", "check_against_measurements": {"summary": "The valence offsets were compared with published measurements on 103 pairs, whatever face was measured, and the conduction offsets on 40, many of them derived from measured gaps. They were 0.91 and 0.93 eV off (root mean square). Half of the valence offsets were within 0.38 eV, but 19 missed by over 1 eV, and the worst by 3.9 eV. Sorted afterwards, those with a face that is said to be made neutral by a partly filled plane, or with a warning of a field, did no better than predicting no change, and those with a gap of over 6 eV were about 1.2 eV off. The work and the dipole are unchecked. About a fifth of the library was added after this comparison: most of its magnets, ordered alloys and semimetals, every crystal of over 24 atoms, and those with Pr, Nd or a noble gas.", "properties": {"valence offset": {"bar": "missed, with a mean error in a change of 0.92 eV, against a bar of 0.35 and 1.76 for predicting no change", "least_change_taken_as_resolved": "0.95 eV"}, "conduction offset": {"bar": "missed, with a mean error in a change of 0.70 eV, against a bar of 0.35 and 1.42 for predicting no change", "least_change_taken_as_resolved": "0.95 eV"}}}, "known_limit": "Our DFT code often warns that a k-mesh, which is shifted off Γ, lacks the crystal's symmetry. For 107 bulk crystals with that warning, the HSE06 gaps were within 0.1 eV of VASP's. Its effect on the slabs is untested.", "warnings": ["HSE06 can miss a magnet's gap by over 1 eV. It makes those of iron(III)'s and chromium(III)'s oxides too wide, and those of manganese(II)'s compounds too narrow.", "Nothing tests how far the two crystals would react in time, or whether this interface could be grown. Other faces, endings or oxygen contents can give very different values."], "caution": "Some of these results are doubtful; see the notes after them.", "substrate": {"formula": "Sb2Te3", "space_group": "R-3m", "lattice_lengths_A": [4.282, 4.282, 31.137], "face": "(0001)", "cells_in_the_ending": 1, "outer_planes_before_relaxing": "Te, Sb at 1.7 Å", "on_the_relaxed_bare_face": "each element's outermost atom lies at a depth of 0.0 Å for Te and 1.7 Å for Sb", "hse06_gap_eV": null, "r2scan_rvv10_gap_without_spin_orbit_coupling_eV": 0.32, "spin_orbit_coupling_included": true, "bare_ionisation_energy_eV": null, "bare_electron_affinity_eV": null}, "film": {"formula": "NiTiO3", "space_group": "R-3", "lattice_lengths_A": [5.018, 5.018, 13.658], "face": "(0001)", "cells_in_the_ending": 1, "outer_planes_before_relaxing": "Ni, O₃ at 0.9 Å, Ti at 1.7 Å, Ti at 2.4 Å", "on_the_relaxed_bare_face": "each element's outermost atom lies at a depth of 0.0 Å for Ni, 0.5 Å for O and 1.3 Å for Ti", "note": "The lattice lengths are the unstrained crystal's, and the bare levels the strained film's.", "hse06_gap_eV": 4.16, "r2scan_rvv10_gap_without_spin_orbit_coupling_eV": 2.34, "spin_orbit_coupling_included": false, "bare_ionisation_energy_eV": 6.39, "bare_electron_affinity_eV": 2.23}, "fit": "3 cells of NiTiO₃(0001) on 4 of Sb₂Te₃(0001), with [01-10] along [1-210], in 63.5 Å² and 180 atoms; the film is strained by −1.5% and −1.5% in the plane and +1.4% along its normal", "values": {"valence_offset_eV": null, "conduction_offset_eV": null, "work_of_separation_J_per_m2": 0.5, "shortest_distance_across_A": 2.88, "interface_dipole_eV": 0.4, "alignment": null}, "standard_errors": {}, "definitions": {"valence_offset_eV": "The film's valence edge less the substrate's.", "conduction_offset_eV": "The film's conduction edge less the substrate's.", "work_of_separation_J_per_m2": "The energy to part the interface into two relaxed slabs, with the film still strained.", "shortest_distance_across_A": "The shortest distance between an atom of the substrate and one of the film.", "interface_dipole_eV": "How far joining raises the film's levels against the substrate's, from where a common vacuum level puts them."}, "search": ["the learned potential PET-MAD, with D3's dispersion, relaxed 32 placings, and has a work of separation of 0.54 J/m² for this one", "Sb₂Te₃ ends, before relaxing and in one cell of its face, in Te, Sb at 1.7 Å", "NiTiO₃ ends, before relaxing and in one cell of its face, in Ni, O₃ at 0.9 Å, Ti at 1.7 Å, Ti at 2.4 Å", "the potential has no spin, and was given Mg in place of Ni"], "other_endings": [], "bonding": "shortest distance across 2.88 Å (Ni–Te, the film's atom first); contacts within 1.17 times their covalent radii and 0.7 Å of both atoms' shortest: Ni–Te 4.7 per nm² at 2.88–2.91 Å", "magnetism": ["bulk NiTiO₃ is antiferromagnetic, with 1.6 µB on Ni, which came lowest from 8 collinear starts in VASP's r²SCAN before it was relaxed, by 3 meV for each magnetic atom; longer and non-collinear orders weren't tried, and the real crystal's may differ", "in our DFT code's spheres, which differ from VASP's, its magnetic atoms nearest the interface have 1.5 µB on Ni, against 1.5 µB on Ni at the bare face; inside the slab they have 1.6 µB on Ni", "NiTiO₃'s cells are counted as magnetic ones, and its slab's moments needn't cancel", "with spins started as in the bulk, the joined cell has 0.0 µB, and its parts 0.0"], "moments_of_the_structures_atoms_bohr_magnetons": [-0.0, -0.0, 0.0, -0.0, 0.0, -0.0, -0.0, -0.0, -0.0, 0.0, -0.0, -0.0, 0.0, -0.0, 0.0, -0.0, -0.0, -0.0, -0.0, 0.0, -0.0, -0.0, -0.0, -0.0, 0.0, -0.0, -0.0, 0.0, -0.0, 0.0, -0.0, -0.0, -0.0, -0.0, 0.0, -0.0, -0.0, 0.0, -0.0, 0.0, -0.0, -0.0, 0.0, -0.0, 0.0, -0.0, -0.0, -0.0, -0.0, 0.0, -0.0, -0.0, 0.0, -0.0, 0.0, -0.0, -0.0, 0.0, -0.0, 0.0, 1.53, 0.08, 0.08, 0.08, 0.01, -0.04, -0.07, -0.07, -0.07, -1.62, -1.63, -0.07, -0.07, -0.07, -0.04, 0.04, 0.07, 0.07, 0.07, 1.62, 1.62, 0.07, 0.07, 0.07, 0.04, -0.04, -0.07, -0.07, -0.07, -1.62, -1.6, -0.07, -0.07, -0.07, -0.05, 0.01, 0.08, 0.08, 0.08, 1.49, 1.53, 0.08, 0.08, 0.08, 0.01, -0.04, -0.07, -0.07, -0.07, -1.62, -1.63, -0.07, -0.07, -0.07, -0.04, 0.04, 0.07, 0.07, 0.07, 1.62, 1.62, 0.07, 0.07, 0.07, 0.04, -0.04, -0.07, -0.07, -0.07, -1.62, -1.6, -0.07, -0.07, -0.07, -0.04, 0.01, 0.08, 0.08, 0.08, 1.49, 1.53, 0.08, 0.08, 0.08, 0.01, -0.04, -0.07, -0.07, -0.07, -1.62, -1.63, -0.07, -0.07, -0.07, -0.04, 0.04, 0.07, 0.07, 0.07, 1.62, 1.62, 0.07, 0.07, 0.07, 0.04, -0.04, -0.07, -0.07, -0.07, -1.62, -1.6, -0.07, -0.07, -0.07, -0.04, 0.01, 0.08, 0.08, 0.08, 1.49], "structure": {"cell_A": [[8.564, 0.0, 0.0], [-4.282, 7.417, 0.0], [0.0, 0.0, 61.44]], "symbols": "Te Sb Te Sb Te Te Sb Te Sb Te Te Sb Te Sb Te Te Sb Te Sb Te Te Sb Te Sb Te Te Sb Te Sb Te Te Sb Te Sb Te Te Sb Te Sb Te Te Sb Te Sb Te Te Sb Te Sb Te Te Sb Te Sb Te Te Sb Te Sb Te Ni O O O Ti Ti O O O Ni Ni O O O Ti Ti O O O Ni Ni O O O Ti Ti O O O Ni Ni O O O Ti Ti O O O Ni Ni O O O Ti Ti O O O Ni Ni O O O Ti Ti O O O Ni Ni O O O Ti Ti O O O Ni Ni O O O Ti Ti O O O Ni Ni O O O Ti Ti O O O Ni Ni O O O Ti Ti O O O Ni Ni O O O Ti Ti O O O Ni Ni O O O Ti Ti O O O Ni", "substrate_atoms": 60, "positions_from_the_learned_potential_A": [[0.0, 0.0, 6.72], [2.15, 1.24, 8.41], [0.0, 2.47, 10.38], [2.14, 3.71, 12.35], [2.14, 1.24, 14.05], [0.0, 2.47, 17.08], [0.0, 0.0, 18.78], [2.14, 1.24, 20.75], [-0.0, 2.47, 22.73], [2.14, 3.71, 24.43], [2.14, 1.24, 27.46], [0.0, 2.47, 29.16], [8.54, 0.01, 31.15], [2.15, 1.32, 33.09], [-0.0, 2.48, 34.84], [-2.14, 3.71, 6.72], [0.0, 4.95, 8.41], [-2.14, 6.18, 10.38], [-0.0, 7.42, 12.35], [-0.0, 4.94, 14.05], [-2.14, 6.18, 17.08], [-2.14, 3.71, 18.78], [-0.0, 4.94, 20.75], [-2.14, 6.18, 22.73], [-0.0, 7.42, 24.43], [0.0, 4.94, 27.46], [-2.14, 6.18, 29.16], [-2.12, 3.73, 31.16], [-0.09, 4.91, 33.09], [-2.15, 6.14, 34.78], [4.29, 0.0, 6.72], [6.43, 1.24, 8.41], [4.28, 2.47, 10.38], [6.42, 3.71, 12.35], [6.42, 1.24, 14.05], [4.28, 2.47, 17.08], [4.28, 0.0, 18.78], [6.42, 1.24, 20.75], [4.28, 2.47, 22.73], [6.42, 3.71, 24.43], [6.42, 1.24, 27.46], [4.28, 2.47, 29.16], [4.28, 0.0, 31.16], [6.5, 1.18, 33.09], [4.25, 2.49, 34.77], [2.15, 3.71, 6.72], [4.29, 4.95, 8.41], [2.14, 6.18, 10.38], [4.28, 7.42, 12.35], [4.28, 4.94, 14.05], [2.14, 6.18, 17.08], [2.14, 3.71, 18.78], [4.28, 4.94, 20.75], [2.14, 6.18, 22.73], [4.28, 7.42, 24.43], [4.28, 4.94, 27.46], [2.14, 6.18, 29.16], [2.15, 3.69, 31.15], [4.27, 4.94, 33.13], [2.18, 6.2, 34.78], [-1.4, 4.95, 54.72], [0.21, 0.88, 54.29], [-1.45, 3.13, 54.29], [1.33, 3.44, 54.29], [0.03, 2.48, 53.43], [5.74, 2.48, 52.94], [1.32, 1.66, 52.06], [7.23, 1.78, 52.05], [0.1, 4.02, 52.06], [-1.4, 4.95, 51.09], [0.03, 2.48, 50.56], [-2.64, 5.8, 49.63], [-0.04, 5.61, 49.62], [-1.5, 3.45, 49.62], [1.46, 4.95, 48.77], [-1.4, 4.95, 48.2], [-1.58, 6.58, 47.35], [0.11, 4.3, 47.35], [5.85, 3.98, 47.35], [0.03, 2.48, 46.42], [5.74, 2.48, 45.94], [-1.21, 3.33, 45.01], [1.38, 3.14, 45.01], [-0.08, 0.98, 45.01], [-1.4, 4.95, 44.16], [0.03, 2.48, 43.59], [-0.15, 4.11, 42.74], [5.81, 4.3, 42.73], [-1.29, 6.45, 42.74], [1.46, 4.95, 41.78], [-1.4, 4.95, 41.23], [0.18, 0.85, 40.31], [-1.46, 3.17, 40.3], [1.37, 3.42, 40.3], [0.03, 2.48, 39.39], [5.74, 2.48, 38.92], [1.31, 1.63, 38.07], [7.22, 1.79, 38.07], [0.12, 4.02, 38.06], [-1.42, 4.96, 37.47], [2.89, 2.48, 54.72], [0.21, 5.82, 54.29], [2.83, 0.65, 54.29], [5.61, 0.97, 54.29], [4.31, 0.01, 53.43], [1.46, 0.01, 52.94], [1.32, 6.6, 52.06], [-1.33, 6.72, 52.05], [4.38, 1.54, 52.06], [2.88, 2.48, 51.09], [4.31, 0.01, 50.56], [1.64, 3.33, 49.63], [4.24, 3.14, 49.62], [2.78, 0.98, 49.62], [5.74, 2.48, 48.77], [2.89, 2.48, 48.2], [2.7, 4.11, 47.35], [4.39, 1.83, 47.35], [1.56, 1.51, 47.35], [4.31, 0.01, 46.42], [1.46, 0.01, 45.94], [3.07, 0.85, 45.01], [5.66, 0.67, 45.01], [-0.08, 5.93, 45.01], [2.89, 2.48, 44.16], [4.31, 0.01, 43.59], [4.13, 1.64, 42.74], [1.53, 1.83, 42.73], [2.99, 3.98, 42.74], [5.74, 2.48, 41.78], [2.88, 2.49, 41.23], [0.18, 5.78, 40.33], [2.82, 0.7, 40.33], [5.66, 0.96, 40.33], [4.32, 0.01, 39.43], [1.47, 0.01, 38.92], [1.3, 6.58, 38.12], [-1.34, 6.75, 38.11], [4.41, 1.53, 38.11], [2.9, 2.49, 37.47], [7.17, 0.01, 54.72], [4.49, 3.35, 54.29], [2.83, 5.6, 54.29], [-2.95, 5.91, 54.29], [4.31, 4.95, 53.43], [1.46, 4.95, 52.94], [5.61, 4.13, 52.06], [2.95, 4.25, 52.05], [4.38, 6.49, 52.06], [7.17, 0.01, 51.09], [4.31, 4.95, 50.56], [5.92, 0.85, 49.63], [-0.04, 0.67, 49.62], [2.78, 5.93, 49.62], [1.46, 0.01, 48.77], [7.17, 0.01, 48.2], [6.99, 1.64, 47.35], [4.39, 6.77, 47.35], [1.56, 6.45, 47.35], [4.31, 4.95, 46.42], [1.46, 4.95, 45.94], [3.07, 5.8, 45.01], [-2.9, 5.61, 45.01], [4.21, 3.45, 45.01], [7.17, 0.01, 44.16], [4.31, 4.95, 43.59], [4.13, 6.58, 42.74], [1.53, 6.77, 42.73], [7.27, 1.51, 42.74], [1.46, 0.01, 41.78], [7.17, 0.01, 41.24], [4.46, 3.32, 40.31], [2.83, 5.64, 40.31], [-2.91, 5.9, 40.31], [4.31, 4.96, 39.4], [1.45, 4.95, 38.92], [5.57, 4.08, 38.06], [2.92, 4.3, 38.07], [4.44, 6.48, 38.07], [2.89, 7.4, 37.47]], "relaxed_positions_A": [[0.0, 0.0, 6.72], [2.15, 1.24, 8.41], [0.0, 2.47, 10.38], [2.14, 3.71, 12.35], [2.14, 1.24, 14.05], [0.0, 2.47, 17.08], [0.0, 0.0, 18.78], [2.14, 1.24, 20.75], [0.0, 2.47, 22.73], [2.14, 3.71, 24.43], [2.14, 1.24, 27.46], [0.0, 2.47, 29.16], [8.54, 0.01, 31.16], [2.15, 1.3, 33.15], [-0.01, 2.48, 34.89], [-2.14, 3.71, 6.72], [0.0, 4.95, 8.41], [-2.14, 6.18, 10.38], [0.0, 7.42, 12.35], [0.0, 4.94, 14.05], [-2.14, 6.18, 17.08], [-2.14, 3.71, 18.78], [0.0, 4.94, 20.75], [-2.14, 6.18, 22.73], [0.0, 7.42, 24.43], [0.0, 4.94, 27.46], [-2.14, 6.18, 29.16], [-2.13, 3.72, 31.17], [-0.06, 4.92, 33.15], [-2.15, 6.14, 34.89], [4.29, 0.0, 6.72], [6.43, 1.24, 8.41], [4.28, 2.47, 10.38], [6.42, 3.71, 12.35], [6.42, 1.24, 14.05], [4.28, 2.47, 17.08], [4.28, 0.0, 18.78], [6.42, 1.24, 20.75], [4.28, 2.47, 22.73], [6.42, 3.71, 24.43], [6.42, 1.24, 27.46], [4.28, 2.47, 29.16], [4.28, 0.0, 31.15], [6.5, 1.19, 33.14], [4.23, 2.5, 34.89], [2.15, 3.71, 6.72], [4.29, 4.95, 8.41], [2.14, 6.18, 10.38], [4.28, 7.42, 12.35], [4.28, 4.94, 14.05], [2.14, 6.18, 17.08], [2.14, 3.71, 18.78], [4.28, 4.94, 20.75], [2.14, 6.18, 22.73], [4.28, 7.42, 24.43], [4.28, 4.94, 27.46], [2.14, 6.18, 29.16], [2.14, 3.69, 31.17], [4.28, 4.94, 33.2], [2.17, 6.21, 34.89], [-1.4, 4.95, 54.63], [0.21, 0.88, 54.2], [-1.45, 3.13, 54.2], [1.33, 3.44, 54.2], [0.03, 2.48, 53.34], [5.74, 2.48, 52.85], [1.32, 1.65, 51.96], [7.23, 1.78, 51.96], [0.1, 4.02, 51.96], [-1.4, 4.95, 51.0], [0.03, 2.48, 50.47], [-2.64, 5.8, 49.53], [-0.05, 5.61, 49.53], [-1.5, 3.45, 49.53], [1.46, 4.95, 48.68], [-1.4, 4.95, 48.11], [-1.58, 6.58, 47.26], [0.1, 4.3, 47.26], [5.85, 3.98, 47.26], [0.03, 2.48, 46.33], [5.74, 2.48, 45.84], [-1.21, 3.32, 44.92], [1.38, 3.14, 44.92], [-0.08, 0.98, 44.92], [-1.4, 4.95, 44.07], [0.03, 2.48, 43.49], [-0.15, 4.11, 42.64], [5.81, 4.3, 42.64], [-1.29, 6.45, 42.64], [1.46, 4.95, 41.69], [-1.4, 4.95, 41.24], [0.16, 0.83, 40.27], [-1.47, 3.19, 40.27], [1.39, 3.42, 40.27], [0.03, 2.48, 39.39], [5.74, 2.48, 38.9], [1.35, 1.66, 38.06], [7.22, 1.74, 38.06], [0.08, 4.04, 38.05], [-1.4, 4.97, 37.44], [2.89, 2.48, 54.63], [0.21, 5.82, 54.2], [2.83, 0.65, 54.2], [5.61, 0.97, 54.2], [4.31, 0.01, 53.34], [1.46, 0.01, 52.85], [1.32, 6.6, 51.96], [-1.33, 6.72, 51.96], [4.38, 1.54, 51.96], [2.88, 2.48, 51.0], [4.31, 0.01, 50.47], [1.64, 3.32, 49.53], [4.24, 3.14, 49.53], [2.78, 0.98, 49.53], [5.74, 2.48, 48.68], [2.89, 2.48, 48.11], [2.7, 4.11, 47.26], [4.39, 1.82, 47.26], [1.56, 1.51, 47.26], [4.31, 0.01, 46.33], [1.46, 0.01, 45.84], [3.07, 0.85, 44.92], [5.66, 0.67, 44.92], [-0.08, 5.93, 44.92], [2.89, 2.48, 44.07], [4.31, 0.01, 43.49], [4.13, 1.64, 42.64], [1.53, 1.82, 42.64], [2.99, 3.98, 42.64], [5.74, 2.48, 41.69], [2.89, 2.49, 41.24], [0.16, 5.77, 40.29], [2.81, 0.72, 40.29], [5.68, 0.96, 40.29], [4.31, 0.01, 39.42], [1.46, 0.01, 38.9], [1.33, 6.61, 38.09], [-1.33, 6.71, 38.08], [4.37, 1.55, 38.09], [2.9, 2.48, 37.45], [7.17, 0.01, 54.63], [4.49, 3.35, 54.2], [2.83, 5.6, 54.2], [-2.95, 5.91, 54.2], [4.31, 4.95, 53.34], [1.46, 4.95, 52.85], [5.61, 4.13, 51.96], [2.95, 4.25, 51.96], [4.38, 6.49, 51.96], [7.17, 0.01, 51.0], [4.31, 4.95, 50.47], [5.92, 0.85, 49.53], [-0.05, 0.67, 49.53], [2.78, 5.93, 49.53], [1.46, 0.01, 48.68], [7.17, 0.01, 48.11], [6.98, 1.64, 47.26], [4.39, 6.77, 47.26], [1.56, 6.45, 47.26], [4.31, 4.95, 46.33], [1.46, 4.95, 45.84], [3.07, 5.8, 44.92], [-2.9, 5.61, 44.92], [4.21, 3.45, 44.92], [7.17, 0.01, 44.07], [4.31, 4.95, 43.49], [4.13, 6.58, 42.64], [1.53, 6.77, 42.64], [7.27, 1.51, 42.64], [1.46, 0.01, 41.69], [7.17, 0.01, 41.24], [4.45, 3.31, 40.27], [2.82, 5.66, 40.27], [-2.89, 5.89, 40.27], [4.31, 4.95, 39.38], [1.45, 4.95, 38.9], [5.62, 4.11, 38.04], [2.93, 4.24, 38.04], [4.39, 6.51, 38.04], [2.88, 7.41, 37.45]], "largest_force_eV_per_A": 0.075}, "notes_on_the_results": {"warnings": ["Over the whole zone, and with spin–orbit coupling, HSE06 leaves Sb₂Te₃ next to no gap, so it has no band edges to line up.", "In the slab of NiTiO₃, the elements' potentials have shifted from the bulk's by amounts that differ by 0.29 eV, and their mean places its edges."], "why_null": "Values of hse06_gap_eV, bare_ionisation_energy_eV, bare_electron_affinity_eV, valence_offset_eV, conduction_offset_eV and alignment that aren't known to be sound are left out."}, "run_times": ["structure search with the learned potential PET-MAD and D3 (180 atoms): 394 s on 16 vCPUs (AMD EPYC).", "r²SCAN+rVV10 potentials and edges of a bulk crystal in our DFT code, 2 runs (5 to 20 atoms): 5 to 50 s each on 16 vCPUs (AMD EPYC, Intel Xeon).", "HSE06 band edges of a bulk crystal in our DFT code (5 atoms): 10 s on 16 vCPUs (AMD EPYC).", "HSE06 band edges of a bulk crystal in our DFT code (20 atoms): 26 s on 60 vCPUs (Intel Xeon).", "r²SCAN+rVV10 relaxation of a slab in our DFT code, 3 runs (60 to 180 atoms): 42 to 2,644 s each on 16 vCPUs (Intel Xeon).", "r²SCAN+rVV10 single point of a slab in our DFT code (180 atoms): 886 s on 60 vCPUs (Intel Xeon).", "r²SCAN+rVV10 single point of a slab in our DFT code, 2 runs (60 to 120 atoms): 151 to 275 s each on 16 vCPUs (Intel Xeon).", "HSE06 band edges of Sb₂Te₃, at listed points and over the zone, in our DFT code (5 atoms): 10 s on 16 vCPUs (AMD EPYC).", "HSE06 band edges of Sb₂Te₃ over the zone, without and with spin–orbit coupling, each started from r²SCAN, in our DFT code (5 atoms): 398 s on 16 vCPUs (Intel Xeon).", "HSE06 band edges of NiTiO₃, at listed points and over the zone, in our DFT code (20 atoms): 36 s on 16 vCPUs (AMD EPYC)."]}